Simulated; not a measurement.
{"property": "local vibrational modes of a defect", "host": "monoclinic ZrO₂", "formula": "ZrO2", "defect": "Ti on a site of Zr paired with an interstitial O", "symbol": "Ti_Zr–O_i", "charge": "0", "space_group_of_the_host": "P2_1/c", "series": ["Local modes of an interstitial O paired with another defect, in monoclinic ZrO₂", "Local modes of Ti_Zr–O_i in monoclinic ZrO₂, by charge", "Local modes of Ti_Zr–O_i(0) across hosts"], "method": "Every value is calculated by DFT, and not measured, in the plane-wave PAW program VASP 6.6.1, and is in the meta-GGA r²SCAN unless it's under another method's name. The cell has 72 sites, on the lattice of r²SCAN in our DFT code, with one mean-value k-point, a cutoff of 500 eV and the PAW files O_GW_new, Ti_sv_GW and Zr_sv_GW. Each run began with a rough one in PBEsol. The form and spin that it starts from were the lowest at this charge in HSE06, in a search of many sites, shapes and spins in our DFT code, on an earlier build, in which this charge is stable for some Fermi levels. That leaves out states whose carrier spreads into the host's bands. Such a search misses a lower form in about 4% of cases. r²SCAN relaxed that start, and moved the light atom (O#1) by ±0.02 Å along three axes. The other force constants began as the perfect supercell's in r²SCAN, with guessed springs for new bonds. Those that a local mode needs were then calculated, by further moves along it, until at least 95% of it lay along calculated moves. That analysis is by our own code. To compare methods, the screened hybrid HSE06 and the GGAs PBEsol and RPBE were each set to relax the defect in that cell, and to move it there along the highest of those modes, up to three (only the highest of a degenerate set), allowing for a small change in their shape. All keep that one lattice. Each method's own would change its values. There is no dispersion term, spin–orbit coupling, temperature or zero-point expansion of the lattice.", "lab_check": "For modes of heavier atoms, r²SCAN passed a check against 45 measured lines in semiconductors, with none in an oxide. It found no mode for one. Its harmonic values of the rest were 2.0% off on average and 9% at worst, and its changes between defects in one host were 8% off, with the right sign in 269 of the 270 that were over 3%. HSE06 was about 2% off, and PBEsol and RPBE 3 to 4% too low. Over both H and heavier atoms, 45 isotope shifts were 4.6% off. Most of the measured lines were read in abstracts, reviews and tables, and no mode in a gap of the host's bands was among them.", "known_error": "In 95 defects in oxides, nitrides and other crystals with wide gaps, a cell of about twice this size changed local modes by 0.5% on average and 2.6% at most, but for one that relaxed otherwise. A 2×2×2 k-mesh changed those of about 120 defects by 0.2% on average and 3% at most. Harder PAW files at 950 eV changed 115 defects' modes by 0.5% on average and 7% at most. Moving every atom changed three defects' by at most 0.2%. A mode near a band's edge can count as local in one cell and not in another, and one can be missed if it's weakly localised, above all in a gap, or if it lies mostly on a displaced neighbour. Under 1,000 cm⁻¹ HSE06's values, which come from its forces, are now and then rough. ", "definitions": "A local mode here lies outside the perfect crystal's phonon bands (over 1% above their top, or in a gap and 2.5% clear of them), and has at least 30% of its kinetic energy on the light atoms and their neighbours. The defect's other atoms may have modes of their own, which are given apart, and only where they were calculated and lie over 2% above the bands. The point group is that of the atoms within about 3 Å of the defect, to 0.05 Å. Modes that it makes degenerate are given as one, at their mean, since the cell's shape and its k-points can split them, and can lower the point group too. Wavenumbers are harmonic unless they're called anharmonic, and are for each element's commonest isotope. Whether a mode shows in infrared absorption or Raman scattering isn't calculated. A light atom's force constants and own wavenumbers are with every other atom held, along its three principal axes, and aren't lines of a spectrum. Its quartiles are those of the wavenumbers among which its kinetic energy along that axis is shared once all atoms move. Inside the host's bands these are rough, since they rest mostly on the perfect crystal's force constants, and are no sharp lines. A small v is a vacancy.", "notes": ["In the search r²SCAN preferred a somewhat different structure, so in r²SCAN this one may be metastable."], "structure_in_r²SCAN": {"shape": "One Ti lies on a 7-fold site of Zr, with 7 O at 1.86 to 2.41 Å. One O lies between the sites, with 1 O at 1.47 Å and 3 Zr at 2.12 to 2.72 Å. Those two atoms are 2.94 Å apart.", "point_group": "C1", "atoms_Å": {"O#1": "0.000 0.000 0.000", "O#2": "0.199 -1.175 -0.862", "Zr#3": "1.442 0.617 -1.433", "Zr#4": "0.913 -1.603 1.247", "Zr#5": "-1.906 0.924 1.711", "Ti#6": "-1.620 -2.243 -0.990"}, "largest_force_left_eV/Å": 0.009}, "electrons_in_r²SCAN": {"net_spin_μB": 0, "least_gap_within_one_spin_at_the_k_point_eV": 3.1, "energies_of_other_net_spins_above_it_unrelaxed_eV": {"2 μB": 3.5}}, "top_of_the_host's_phonon_bands_in_r²SCAN": "806 cm⁻¹, from the force constants of a perfect cell of 144 sites. Those lack the long-range field of the longest longitudinal optical waves, which may lie higher, or in a gap. Without that field a gap among the optical bands can also close, and a mode in it then isn't listed.", "local_modes": [{"r²SCAN_wavenumber_cm⁻¹": 899, "degeneracy": 1, "lies": "11% above the host's phonon bands", "motion": "It mainly stretches O#2–O#1.", "shares_of_its_kinetic_energy": {"O#1": 0.5, "O#2": 0.49}, "moves_for_a_longest_of_1": {"O#1": "-0.21 0.75 0.62", "O#2": "0.06 -0.81 -0.56"}, "changes_of_bonds_with_those_moves": {"O#1–O#2": 1.98, "O#1–Zr#3": 0.37, "O#1–Zr#4": 0.29, "O#1–Zr#5": -0.79}, "isotopes_in_r²SCAN": [{"change": "¹⁸O in place of ¹⁶O at O#1", "wavenumber_cm⁻¹": 874, "shift_cm⁻¹": -25.2}, {"change": "¹⁸O in place of ¹⁶O at O#2", "wavenumber_cm⁻¹": 874, "shift_cm⁻¹": -24.4}], "by_method_cm⁻¹": {"r²SCAN": 899, "HSE06": 985, "PBEsol": 892, "RPBE": 863}, "methods'_range_as_%_of_their_mean": 13.4}], "light_atoms_in_r²SCAN": [{"atom": "O#1", "neighbours_Å": {"O#2": 1.47, "Zr#3": 2.125, "Zr#4": 2.227, "Zr#5": 2.722}, "principal_axes": [{"axis": "0.36 -0.66 -0.66", "force_constant_eV/Å²": 26.6, "own_wavenumber_cm⁻¹": 673, "quartiles_cm⁻¹": [200, 640, 900]}, {"axis": "-0.63 -0.69 0.35", "force_constant_eV/Å²": 13.6, "own_wavenumber_cm⁻¹": 482, "quartiles_cm⁻¹": [370, 480, 580]}, {"axis": "0.69 -0.28 0.66", "force_constant_eV/Å²": 8.62, "own_wavenumber_cm⁻¹": 383, "quartiles_cm⁻¹": [280, 360, 450]}]}], "bonds_by_method_Å": {"O#1–O#2": {"r²SCAN": 1.47, "HSE06": 1.441, "PBEsol": 1.462, "RPBE": 1.482}}, "host_crystal": {"primitive_cell_Å": ["5.1534 0.0000 -0.0098", "0.0000 5.2249 0.0000", "-0.8617 0.0000 5.2606"], "supercell_matrices": {"72 sites": [[-1, 1, 1], [-1, -1, 1], [1, 0, 2]]}}, "run_times": ["r²SCAN relaxation, force constants and local modes, in VASP, in the small cell (73 atoms): 1,848 s on 16 vCPUs (AMD EPYC).", "HSE06 relaxation and displacements, in VASP, in the small cell (73 atoms): 2,958 s on 32 vCPUs (Intel Xeon).", "PBEsol relaxation and displacements, in VASP, in the small cell (73 atoms): 304 s on 16 vCPUs (AMD EPYC).", "RPBE relaxation and displacements, in VASP, in the small cell (73 atoms): 435 s on 16 vCPUs (Intel Xeon).", "r²SCAN single point at another spin, in VASP, in the small cell (73 atoms): 346 s on 16 vCPUs (Intel Xeon)."]}